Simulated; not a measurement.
{"material": "F-43m GaP(110) on Pnnm CaBr₂(110)", "family": "junctions of semiconductors and insulators", "design": {"substrate": "CaBr2", "film": "GaP", "fit": 1}, "method": "One abrupt interface between two stoichiometric slabs in vacuum, at 0 K, with the film strained to the substrate. Indices are on the axes of each space group's standard setting. Each crystal was relaxed beforehand in r²SCAN+rVV10 in VASP. The learned potential PET-MAD ranked its faces and endings, and with D3 chose the arrangement, and but for magnetic metals and some other magnets set the film's thinning and inner displacements and each slab's far face, which DFT holds as they are. r²SCAN+rVV10 in our DFT code (PAW, 480 eV, dipole correction) relaxed up to 6 Å on each side of the interface, and the same atoms of each slab alone, for up to three pairs of endings. The values are those of the pair with the highest work of separation less the cost of its two cuts, which is the potential's less what the bare slabs gain in DFT. Band edges are those of the unstrained bulk crystals in HSE06, plus any spin–orbit shift from r²SCAN in VASP, lined up by the atoms' potentials in each slab's middle, and followed to the interface along any field there.", "check_against_measurements": {"summary": "The valence offsets were compared with published measurements on 103 pairs, whatever face was measured, and the conduction offsets on 40, many of them derived from measured gaps. They were 0.91 and 0.93 eV off (root mean square). Half of the valence offsets were within 0.38 eV, but 19 missed by over 1 eV, and the worst by 3.9 eV. Sorted afterwards, those with a face that is said to be made neutral by a partly filled plane, or with a warning of a field, did no better than predicting no change, and those with a gap of over 6 eV were about 1.2 eV off. The work and the dipole are unchecked. About a fifth of the library was added after this comparison: most of its magnets, ordered alloys and semimetals, every crystal of over 24 atoms, and those with Pr, Nd or a noble gas.", "properties": {"valence offset": {"bar": "missed, with a mean error in a change of 0.92 eV, against a bar of 0.35 and 1.76 for predicting no change", "least_change_taken_as_resolved": "0.95 eV"}, "conduction offset": {"bar": "missed, with a mean error in a change of 0.70 eV, against a bar of 0.35 and 1.42 for predicting no change", "least_change_taken_as_resolved": "0.95 eV"}}}, "known_limit": "Our DFT code often warns that a k-mesh, which is shifted off Γ, lacks the crystal's symmetry. For 107 bulk crystals with that warning, the HSE06 gaps were within 0.1 eV of VASP's. Its effect on the slabs is untested.", "warnings": ["Nothing tests how far the two crystals would react in time, or whether this interface could be grown. Other faces, endings or oxygen contents can give very different values."], "caution": "Some of these results are doubtful; see the notes after them.", "substrate": {"formula": "CaBr2", "space_group": "Pnnm", "lattice_lengths_A": [6.596, 6.896, 4.333], "face": "(110)", "cells_in_the_ending": 1, "outer_planes_before_relaxing": "Br, Ca₂Br at 1.8 Å, Br at 2.1 Å", "on_the_relaxed_bare_face": "each element's outermost atom lies at a depth of 0.0 Å for Br and 1.7 Å for Ca", "hse06_gap_eV": 5.89, "r2scan_rvv10_gap_without_spin_orbit_coupling_eV": 5.06, "spin_orbit_coupling_included": true, "bare_ionisation_energy_eV": 8.13, "bare_electron_affinity_eV": 2.24}, "film": {"formula": "GaP", "space_group": "F-43m", "lattice_lengths_A": [5.434, 5.434, 5.434], "face": "(110)", "cells_in_the_ending": 1, "outer_planes_before_relaxing": "GaP, GaP at 1.9 Å", "on_the_relaxed_bare_face": "each element's outermost atom lies at a depth of 0.0 Å for P and 0.6 Å for Ga", "note": "The lattice lengths are the unstrained crystal's, and the bare levels the strained film's.", "hse06_gap_eV": 2.21, "r2scan_rvv10_gap_without_spin_orbit_coupling_eV": 1.79, "spin_orbit_coupling_included": true, "bare_ionisation_energy_eV": 5.72, "bare_electron_affinity_eV": 3.51}, "fit": "6 cells of GaP(110) on 3 of CaBr₂(110), with [1-1-1] along [1-10], in 124.0 Å² and 192 atoms; the film is strained by +1.4% and −2.4% in the plane and +0.6% along its normal", "values": {"valence_offset_eV": 2.24, "conduction_offset_eV": -1.43, "work_of_separation_J_per_m2": 0.29, "shortest_distance_across_A": 2.52, "interface_dipole_eV": -0.16, "alignment": "straddling (type I), with the lower conduction edge in GaP and the higher valence edge in GaP"}, "standard_errors": {}, "definitions": {"valence_offset_eV": "The film's valence edge less the substrate's.", "conduction_offset_eV": "The film's conduction edge less the substrate's.", "work_of_separation_J_per_m2": "The energy to part the interface into two relaxed slabs, with the film still strained.", "shortest_distance_across_A": "The shortest distance between an atom of the substrate and one of the film.", "interface_dipole_eV": "How far joining raises the film's levels against the substrate's, from where a common vacuum level puts them."}, "search": ["the learned potential PET-MAD, with D3's dispersion, relaxed 32 placings, and has a work of separation of 0.28 J/m² for this one", "CaBr₂ ends, before relaxing and in one cell of its face, in Br, Ca₂Br at 1.8 Å, Br at 2.1 Å", "GaP ends, before relaxing and in one cell of its face, in GaP, GaP at 1.9 Å"], "other_endings": [], "bonding": "shortest distance across 2.52 Å (Ga–Br, the film's atom first); contacts within 1.17 times their covalent radii and 0.7 Å of both atoms' shortest: Ga–Br 3.2 per nm² at 2.52–2.65 Å, P–Ca 3.2 per nm² at 3.00–3.11 Å", "structure": {"cell_A": [[0.0, 9.543, 0.0], [-12.999, 0.0, 0.0], [0.0, 0.0, 50.4]], "symbols": "Br Br Ca Ca Br Br Br Br Ca Ca Br Br Br Br Ca Ca Br Br Br Br Ca Ca Br Br Br Br Ca Ca Br Br Br Br Ca Ca Br Br Br Br Ca Ca Br Br Br Br Ca Ca Br Br Br Br Ca Ca Br Br Br Br Ca Ca Br Br Br Br Ca Ca Br Br Br Br Ca Ca Br Br Ga P Ga P Ga P Ga P Ga P Ga P Ga P Ga P Ga P Ga P Ga P Ga P Ga P Ga P Ga P Ga P Ga P Ga P Ga P Ga P Ga P Ga P Ga P Ga P Ga P Ga P Ga P Ga P Ga P Ga P Ga P Ga P Ga P Ga P Ga P Ga P Ga P Ga P Ga P Ga P Ga P Ga P Ga P Ga P Ga P Ga P Ga P Ga P Ga P Ga P Ga P Ga P Ga P Ga P Ga P Ga P Ga P Ga P Ga P Ga P", "substrate_atoms": 72, "positions_from_the_learned_potential_A": [[-8.67, 9.34, 6.64], [-6.5, 5.94, 7.87], [-8.66, 4.18, 8.61], [-6.5, 8.95, 8.38], [-6.5, 2.34, 8.93], [-8.67, 8.63, 10.37], [-8.67, 4.7, 11.37], [-6.5, 1.47, 12.98], [-8.67, 9.12, 13.23], [-6.5, 4.35, 13.23], [-6.5, 7.22, 13.47], [-8.67, 4.19, 15.13], [-8.67, 9.49, 16.09], [-6.5, 6.45, 17.75], [-8.67, 4.56, 18.0], [-6.5, 9.33, 18.0], [-6.5, 2.67, 18.24], [-8.69, 8.91, 19.81], [-9.09, 4.95, 21.18], [-6.15, 2.13, 21.61], [-8.41, 0.34, 22.44], [-6.46, 5.05, 22.02], [-6.35, 7.93, 22.5], [-7.78, 2.29, 24.41], [-4.33, 9.34, 6.64], [-2.17, 5.94, 7.87], [-4.33, 4.18, 8.61], [-2.17, 8.95, 8.38], [-2.16, 2.34, 8.93], [-4.33, 8.63, 10.37], [-4.33, 4.7, 11.37], [-2.17, 1.47, 12.98], [-4.33, 9.12, 13.23], [-2.17, 4.35, 13.23], [-2.17, 7.22, 13.47], [-4.33, 4.19, 15.13], [-4.33, 9.49, 16.09], [-2.17, 6.45, 17.75], [-4.33, 4.56, 18.0], [-2.17, 9.33, 18.0], [-2.17, 2.67, 18.24], [-4.24, 9.16, 19.87], [-3.97, 5.11, 20.8], [-1.8, 1.98, 23.17], [-4.23, 0.39, 22.71], [-2.01, 4.95, 22.93], [-2.36, 7.82, 23.07], [-5.27, 5.04, 24.49], [-0.0, 9.34, 6.64], [-10.83, 5.94, 7.87], [-13.0, 4.18, 8.61], [-10.83, 8.95, 8.38], [-10.83, 2.34, 8.93], [-0.0, 8.63, 10.37], [-0.0, 4.7, 11.37], [-10.83, 1.47, 12.98], [0.0, 9.12, 13.23], [-10.83, 4.35, 13.23], [-10.83, 7.22, 13.47], [0.0, 4.19, 15.13], [0.0, 9.49, 16.09], [-10.83, 6.45, 17.75], [0.0, 4.56, 18.0], [-10.83, 9.33, 18.0], [-10.83, 2.67, 18.24], [-0.01, 9.03, 20.01], [-0.12, 4.88, 20.82], [-10.93, 1.71, 22.03], [-12.83, 9.26, 23.06], [-10.21, 3.83, 23.75], [-10.12, 8.31, 24.12], [-12.37, 5.56, 24.08], [-12.23, 2.97, 43.16], [-12.08, 5.2, 43.76], [-0.01, 5.92, 41.7], [-10.86, 1.93, 41.61], [-11.93, 2.75, 39.67], [-11.96, 5.12, 39.71], [-0.01, 5.92, 37.76], [-10.86, 1.92, 37.76], [-11.92, 2.74, 35.83], [-11.94, 5.11, 35.83], [-0.01, 5.92, 33.9], [-10.86, 1.92, 33.9], [-11.92, 2.74, 31.97], [-11.94, 5.11, 31.97], [-0.02, 5.94, 30.06], [-10.87, 1.95, 30.03], [-11.95, 2.78, 28.07], [-11.94, 5.15, 28.13], [-0.19, 6.13, 26.43], [-10.99, 2.06, 26.07], [-5.73, 2.97, 43.16], [-5.58, 5.2, 43.76], [-6.51, 5.92, 41.7], [-4.36, 1.93, 41.61], [-5.43, 2.75, 39.67], [-5.46, 5.12, 39.71], [-6.51, 5.92, 37.76], [-4.36, 1.92, 37.76], [-5.42, 2.74, 35.83], [-5.44, 5.11, 35.83], [-6.51, 5.92, 33.9], [-4.36, 1.92, 33.9], [-5.42, 2.74, 31.97], [-5.44, 5.11, 31.97], [-6.51, 5.91, 30.05], [-4.38, 1.93, 30.0], [-5.43, 2.71, 28.0], [-5.48, 5.08, 28.11], [-6.68, 6.05, 26.34], [-4.42, 1.89, 25.95], [-1.4, 9.33, 43.16], [-1.25, 2.02, 43.76], [-2.17, 2.74, 41.7], [-0.03, 8.29, 41.61], [-1.1, 9.11, 39.67], [-1.13, 1.94, 39.71], [-2.17, 2.74, 37.76], [-0.03, 8.29, 37.76], [-1.09, 9.1, 35.83], [-1.11, 1.92, 35.83], [-2.17, 2.74, 33.9], [-0.03, 8.29, 33.9], [-1.09, 9.1, 31.97], [-1.11, 1.92, 31.97], [-2.2, 2.76, 30.08], [-0.03, 8.3, 30.03], [-1.09, 9.12, 28.08], [-1.11, 1.93, 28.17], [-2.43, 2.88, 26.55], [-0.14, 8.44, 26.06], [-7.9, 9.33, 43.16], [-7.75, 2.02, 43.76], [-8.67, 2.74, 41.7], [-6.53, 8.29, 41.61], [-7.6, 9.11, 39.67], [-7.62, 1.94, 39.71], [-8.67, 2.74, 37.76], [-6.52, 8.29, 37.76], [-7.59, 9.1, 35.83], [-7.61, 1.92, 35.83], [-8.67, 2.74, 33.9], [-6.52, 8.29, 33.9], [-7.59, 9.1, 31.97], [-7.61, 1.92, 31.97], [-8.68, 2.77, 30.08], [-6.53, 8.28, 30.04], [-7.56, 9.06, 28.06], [-7.59, 1.89, 28.2], [-8.88, 2.89, 26.58], [-6.63, 8.37, 26.01], [-3.57, 6.15, 43.16], [-3.41, 8.39, 43.76], [-4.34, 9.1, 41.7], [-2.19, 5.11, 41.61], [-3.27, 5.93, 39.67], [-3.29, 8.3, 39.71], [-4.34, 9.1, 37.76], [-2.19, 5.11, 37.76], [-3.26, 5.92, 35.83], [-3.28, 8.29, 35.83], [-4.34, 9.1, 33.9], [-2.19, 5.11, 33.9], [-3.26, 5.92, 31.97], [-3.28, 8.29, 31.97], [-4.35, 9.1, 30.07], [-2.21, 5.12, 30.02], [-3.3, 5.87, 28.05], [-3.24, 8.23, 28.18], [-4.61, 9.23, 26.64], [-2.25, 5.14, 26.05], [-10.07, 6.15, 43.16], [-9.91, 8.39, 43.76], [-10.84, 9.1, 41.7], [-8.69, 5.11, 41.61], [-9.77, 5.93, 39.67], [-9.79, 8.3, 39.71], [-10.84, 9.1, 37.76], [-8.69, 5.11, 37.76], [-9.76, 5.92, 35.83], [-9.77, 8.29, 35.83], [-10.84, 9.1, 33.9], [-8.69, 5.11, 33.9], [-9.76, 5.92, 31.97], [-9.77, 8.29, 31.97], [-10.84, 9.12, 30.05], [-8.71, 5.13, 30.02], [-9.77, 5.96, 28.05], [-9.77, 8.32, 28.12], [-11.01, 9.28, 26.39], [-8.83, 5.16, 26.07]], "relaxed_positions_A": [[-8.67, 9.34, 6.64], [-6.5, 5.94, 7.87], [-8.66, 4.18, 8.61], [-6.5, 8.95, 8.38], [-6.5, 2.34, 8.93], [-8.67, 8.63, 10.37], [-8.67, 4.7, 11.37], [-6.5, 1.47, 12.98], [-8.67, 9.12, 13.23], [-6.5, 4.35, 13.23], [-6.5, 7.22, 13.47], [-8.67, 4.19, 15.13], [-8.67, 9.49, 16.09], [-6.5, 6.45, 17.75], [-8.67, 4.56, 18.0], [-6.5, 9.33, 18.0], [-6.5, 2.67, 18.24], [-8.69, 8.94, 19.81], [-9.08, 4.94, 21.13], [-6.14, 2.14, 21.6], [-8.41, 0.36, 22.46], [-6.46, 5.04, 22.04], [-6.36, 7.92, 22.5], [-7.76, 2.31, 24.39], [-4.33, 9.34, 6.64], [-2.17, 5.94, 7.87], [-4.33, 4.18, 8.61], [-2.17, 8.95, 8.38], [-2.16, 2.34, 8.93], [-4.33, 8.63, 10.37], [-4.33, 4.7, 11.37], [-2.17, 1.47, 12.98], [-4.33, 9.12, 13.23], [-2.17, 4.35, 13.23], [-2.17, 7.22, 13.47], [-4.33, 4.19, 15.13], [-4.33, 9.49, 16.09], [-2.17, 6.45, 17.75], [-4.33, 4.56, 18.0], [-2.17, 9.33, 18.0], [-2.17, 2.67, 18.24], [-4.25, 9.15, 19.86], [-3.99, 5.12, 20.79], [-1.82, 2.0, 23.19], [-4.24, 0.39, 22.72], [-2.04, 4.95, 22.95], [-2.36, 7.83, 23.08], [-5.23, 5.05, 24.47], [-0.0, 9.34, 6.64], [-10.83, 5.94, 7.87], [-13.0, 4.18, 8.61], [-10.83, 8.95, 8.38], [-10.83, 2.34, 8.93], [-0.0, 8.63, 10.37], [-0.0, 4.7, 11.37], [-10.83, 1.47, 12.98], [0.0, 9.12, 13.23], [-10.83, 4.35, 13.23], [-10.83, 7.22, 13.47], [0.0, 4.19, 15.13], [0.0, 9.49, 16.09], [-10.83, 6.45, 17.75], [0.0, 4.56, 18.0], [-10.83, 9.33, 18.0], [-10.83, 2.67, 18.24], [-0.01, 9.04, 20.01], [-0.17, 4.87, 20.8], [-10.94, 1.72, 22.04], [-12.83, 9.28, 23.09], [-10.19, 3.84, 23.74], [-10.12, 8.31, 24.1], [-12.37, 5.54, 24.07], [-12.23, 2.97, 43.17], [-12.08, 5.21, 43.78], [-0.01, 5.93, 41.71], [-10.86, 1.93, 41.62], [-11.93, 2.76, 39.68], [-11.96, 5.13, 39.72], [-0.01, 5.92, 37.78], [-10.86, 1.93, 37.78], [-11.92, 2.74, 35.85], [-11.94, 5.11, 35.85], [-0.01, 5.92, 33.91], [-10.86, 1.93, 33.91], [-11.92, 2.74, 31.98], [-11.94, 5.11, 31.98], [-0.02, 5.94, 30.06], [-10.87, 1.95, 30.03], [-11.94, 2.78, 28.08], [-11.93, 5.14, 28.14], [-0.18, 6.12, 26.43], [-11.0, 2.05, 26.06], [-5.73, 2.97, 43.17], [-5.58, 5.21, 43.78], [-6.51, 5.93, 41.71], [-4.36, 1.93, 41.62], [-5.43, 2.76, 39.68], [-5.46, 5.13, 39.72], [-6.51, 5.92, 37.78], [-4.36, 1.93, 37.78], [-5.42, 2.74, 35.85], [-5.44, 5.11, 35.85], [-6.51, 5.92, 33.91], [-4.36, 1.93, 33.91], [-5.42, 2.74, 31.98], [-5.44, 5.11, 31.98], [-6.51, 5.91, 30.06], [-4.38, 1.93, 30.01], [-5.42, 2.71, 28.01], [-5.47, 5.08, 28.12], [-6.67, 6.06, 26.35], [-4.43, 1.89, 25.96], [-1.4, 9.34, 43.17], [-1.25, 2.03, 43.78], [-2.18, 2.74, 41.71], [-0.03, 8.3, 41.62], [-1.1, 9.12, 39.68], [-1.13, 1.95, 39.72], [-2.18, 2.74, 37.78], [-0.03, 8.29, 37.78], [-1.09, 9.1, 35.85], [-1.11, 1.93, 35.85], [-2.18, 2.74, 33.91], [-0.03, 8.29, 33.91], [-1.09, 9.1, 31.98], [-1.11, 1.93, 31.98], [-2.2, 2.76, 30.09], [-0.03, 8.3, 30.04], [-1.08, 9.12, 28.08], [-1.11, 1.93, 28.18], [-2.42, 2.88, 26.55], [-0.15, 8.44, 26.06], [-7.9, 9.34, 43.17], [-7.75, 2.03, 43.78], [-8.68, 2.74, 41.71], [-6.53, 8.3, 41.62], [-7.6, 9.12, 39.68], [-7.63, 1.95, 39.72], [-8.67, 2.74, 37.78], [-6.53, 8.29, 37.78], [-7.59, 9.1, 35.85], [-7.61, 1.93, 35.85], [-8.67, 2.74, 33.91], [-6.53, 8.29, 33.91], [-7.59, 9.1, 31.98], [-7.61, 1.93, 31.98], [-8.68, 2.76, 30.08], [-6.53, 8.28, 30.04], [-7.56, 9.07, 28.06], [-7.59, 1.89, 28.19], [-8.88, 2.89, 26.58], [-6.64, 8.37, 26.0], [-3.57, 6.15, 43.17], [-3.41, 8.39, 43.78], [-4.34, 9.11, 41.71], [-2.2, 5.12, 41.62], [-3.27, 5.94, 39.68], [-3.29, 8.31, 39.72], [-4.34, 9.1, 37.78], [-2.19, 5.11, 37.78], [-3.26, 5.92, 35.85], [-3.28, 8.29, 35.85], [-4.34, 9.1, 33.91], [-2.19, 5.11, 33.91], [-3.26, 5.92, 31.98], [-3.28, 8.29, 31.98], [-4.35, 9.1, 30.08], [-2.21, 5.12, 30.03], [-3.28, 5.86, 28.04], [-3.24, 8.23, 28.17], [-4.61, 9.23, 26.65], [-2.25, 5.14, 26.04], [-10.07, 6.15, 43.17], [-9.91, 8.39, 43.78], [-10.84, 9.11, 41.71], [-8.69, 5.12, 41.62], [-9.77, 5.94, 39.68], [-9.79, 8.31, 39.72], [-10.84, 9.1, 37.78], [-8.69, 5.11, 37.78], [-9.76, 5.92, 35.85], [-9.78, 8.29, 35.85], [-10.84, 9.1, 33.91], [-8.69, 5.11, 33.91], [-9.76, 5.92, 31.98], [-9.78, 8.29, 31.98], [-10.84, 9.12, 30.06], [-8.71, 5.13, 30.03], [-9.75, 5.96, 28.05], [-9.76, 8.32, 28.12], [-11.01, 9.27, 26.4], [-8.82, 5.17, 26.06]], "largest_force_eV_per_A": 0.031}, "notes_on_the_results": {"warnings": ["The joined cell has rearranged, moving an atom of Br in CaBr₂ by 2.5 Å, and another search could end elsewhere."]}, "run_times": ["structure search with the learned potential PET-MAD and D3 (192 atoms): 533 s on 16 vCPUs (AMD EPYC).", "r²SCAN+rVV10 potentials and edges of a bulk crystal in our DFT code, 2 runs (2 to 6 atoms): 3 to 4 s each on 16 vCPUs (AMD EPYC).", "HSE06 band edges of a bulk crystal in our DFT code, 2 runs (2 to 6 atoms): 7 to 8 s each on 16 vCPUs (AMD EPYC, Intel Xeon).", "r²SCAN+rVV10 relaxation of a slab in our DFT code, 3 runs (72 to 192 atoms): 37 to 821 s each on 16 vCPUs (AMD EPYC, Intel Xeon).", "r²SCAN+rVV10 single point of a slab in our DFT code, 3 runs (72 to 192 atoms): 45 to 113 s each on 16 vCPUs (AMD EPYC, Intel Xeon)."]}